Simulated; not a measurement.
{"material": "Pm-3m RuAl(100) on F-43m InSb(100)", "family": "metals on semiconductors and insulators", "design": {"substrate": "InSb", "film": "RuAl", "fit": 1}, "method": "One abrupt interface between two stoichiometric slabs in vacuum, at 0 K, with the film strained to the substrate. Indices are on the axes of each space group's standard setting. Each crystal was relaxed beforehand in r²SCAN+rVV10 in VASP. The learned potential PET-MAD ranked its faces and endings, and with D3 chose the arrangement, and but for magnetic metals and some other magnets set the film's thinning and inner displacements and each slab's far face, which DFT holds as they are. r²SCAN+rVV10 in our DFT code (PAW, 480 eV, dipole correction) relaxed up to 6 Å on each side of the interface, and the same atoms of each slab alone, for up to three pairs of endings. The values are those of the pair with the highest work of separation less the cost of its two cuts, which is the potential's less what the bare slabs gain in DFT. Band edges are those of the unstrained bulk crystals in HSE06, plus any spin–orbit shift from r²SCAN in VASP, lined up by the atoms' potentials in each slab's middle, and followed to the interface along any field there.", "check_against_measurements": {"summary": "The barriers were compared with published measurements on 249 pairs, whatever face was measured and with a pair's two barriers related by its measured gap, and were 0.45 eV off for electrons and 0.53 for holes (root mean square), with the largest misses on wide gaps. Their differences between two substrates under one metal beat predicting none, though for electrons only narrowly without the gaps of over 5 eV, but those between two metals on one substrate didn't: they were 0.44 eV off against 0.38, though 70% of those measured at 0.2 eV or more had the right sign. The works were compared with those of 62 pairs, mostly from liquid drops on ceramics or glass and then raised by 28% (the median by which the solid metals' calculated surface energies exceed their liquids' measured surface tensions), and were 0.76 J/m² too high on average, most of all on nitrides, SiC and diamond, and their differences were worse than predicting none (1.04 against 0.54 J/m²). The dipole is unchecked. Where two metals' barriers were calculated to differ by 0.65 eV or more, the measured difference was typically a third of that, so a ranking of metals is the calculation's, and may not hold in real contacts. The 25 electron barriers that were calculated at 0.6 eV or less, with 1.5 eV or more for holes, were 0.5 eV too low on average. About a fifth of the library was added after this comparison: most of its magnets, ordered alloys and semimetals, every crystal of over 24 atoms, and those with Pr, Nd or a noble gas. Eleven electron barriers with those metals, seven of them Cr's, were then 0.77 eV off, or 0.43 without Cr on BN, which was 2.2 eV too low. Three more were stopped unfinished.", "properties": {"electron barrier": {"bar": "missed, with an error in a change of substrate of 0.63 eV, against a bar of 0.40 and 1.31 for predicting no change", "least_change_taken_as_resolved": "0.65 eV"}, "hole barrier": {"bar": "missed, with an error in a change of substrate of 0.80 eV, against a bar of 0.40 and 1.71 for predicting no change", "least_change_taken_as_resolved": "0.8 eV"}}, "failed": {"a barrier's change between two metals on one substrate": "an error of 0.44 eV, against a bar of 0.40 and 0.38 for predicting no change", "work of separation": "an error in a change of 1.04 J/m², against a bar of 0.45 and 0.54 for predicting no change"}}, "known_limit": "Against measurements of liquid metals on crystals with a gap, this method's works of separation did worse than predicting no change. They are those of ideal, clean faces, and can be many times the measured ones, above all on diamond, SiC and nitrides. Our DFT code often warns that a k-mesh, which is shifted off Γ, lacks the crystal's symmetry. For 107 bulk crystals with that warning, the HSE06 gaps were within 0.1 eV of VASP's. Its effect on the slabs is untested.", "warnings": ["Nothing tests how far the two crystals would react in time, or whether this interface could be grown. Other faces, endings or oxygen contents can give very different values."], "caution": "Some of these results are doubtful; see the notes after them.", "substrate": {"formula": "InSb", "space_group": "F-43m", "lattice_lengths_A": [6.528, 6.528, 6.528], "face": "(100)", "cells_in_the_ending": 2, "outer_planes_before_relaxing": "In, Sb₂ at 1.6 Å", "on_the_relaxed_bare_face": "each element's outermost atom lies at a depth of 0.0 Å for In and 0.1 Å for Sb", "hse06_gap_eV": 0.09, "r2scan_rvv10_gap_without_spin_orbit_coupling_eV": 0.09, "spin_orbit_coupling_included": true, "bare_ionisation_energy_eV": 4.36, "bare_electron_affinity_eV": 4.28}, "film": {"formula": "RuAl", "space_group": "Pm-3m", "lattice_lengths_A": [2.979, 2.979, 2.979], "face": "(100)", "cells_in_the_ending": 1, "outer_planes_before_relaxing": "Ru, Al at 1.5 Å, Ru at 3.0 Å", "on_the_relaxed_bare_face": "each element's outermost atom lies at a depth of 0.0 Å for Ru and 1.4 Å for Al", "note": "The lattice lengths are the unstrained crystal's, and the bare levels the strained film's.", "bare_work_function_eV": 4.49}, "fit": "5 cells of RuAl(100) on 2 of InSb(100), with [02-1] along [001], in 42.6 Å² and 68 atoms; the film is strained by −2.0% and −2.0% in the plane and +2.2% along its normal", "values": {"electron_barrier_eV": -0.3, "hole_barrier_eV": 0.38, "work_of_separation_J_per_m2": 3.56, "shortest_distance_across_A": 2.54, "interface_dipole_eV": 0.51}, "standard_errors": {"electron_barrier_eV": 0.3, "hole_barrier_eV": 0.3, "interface_dipole_eV": 0.3}, "definitions": {"electron_barrier_eV": "The substrate's conduction edge less the Fermi level.", "hole_barrier_eV": "The Fermi level less the substrate's valence edge.", "work_of_separation_J_per_m2": "The energy to part the interface into two relaxed slabs, with the film still strained.", "shortest_distance_across_A": "The shortest distance between an atom of the substrate and one of the film.", "interface_dipole_eV": "How far joining raises the film's levels against the substrate's, from where a common vacuum level puts them.", "standard_errors": "Rough allowances for tied endings, a field in a slab, charge in r²SCAN's bands or a semimetal's gap on the k-mesh. They aren't statistical, and leave out the method's own error."}, "search": ["the learned potential PET-MAD, with D3's dispersion, relaxed 32 placings of 4 pairs of endings, and has a work of separation of 3.71 J/m² for this one", "InSb(100) is made neutral by a partly filled outer plane, and ends, before relaxing and in 2 cells of its face, in In, Sb₂ at 1.6 Å", "RuAl ends, before relaxing and in one cell of its face, in Ru, Al at 1.5 Å, Ru at 3.0 Å"], "other_endings": ["in the same DFT with InSb ending in Sb, In₂ at 1.6 Å, which ranks 0.41 J/m² behind: electron barrier −0.02 eV, hole barrier 0.11 eV, dipole +0.36 eV and work of separation 3.45 J/m², with a bare ionisation energy of 4.24 eV for InSb and Ru–In nearest across (its joined cell's furthest atom, of Sb, moved 1.81 Å; less sure, for a field in a slab, a negative barrier, states deep in a bare slab's gap, a rearranged joined cell, a rearranged bare slab and a slab that may have changed form)"], "bonding": "shortest distance across 2.54 Å (Ru–Sb, the film's atom first); contacts within 1.17 times their covalent radii and 0.7 Å of both atoms' shortest: Ru–Sb 18.8 per nm² at 2.54–2.78 Å, Ru–In 18.8 per nm² at 2.64–3.04 Å", "structure": {"cell_A": [[4.616, 4.616, 0.0], [-4.616, 4.616, 0.0], [0.0, 0.0, 44.8]], "symbols": "In Sb Sb In In Sb Sb In In Sb Sb In In Sb Sb In In Sb Sb In In Sb Sb In In Sb Sb In Al Ru Al Ru Al Ru Al Ru Al Ru Al Ru Al Ru Al Ru Al Ru Al Ru Al Ru Al Ru Al Ru Al Ru Al Ru Al Ru Al Ru Al Ru Al Ru Al Ru", "substrate_atoms": 28, "positions_from_the_learned_potential_A": [[-2.29, 6.9, 6.68], [-0.36, 2.31, 6.65], [0.4, 6.92, 6.65], [-4.61, 4.61, 8.35], [0.0, 4.61, 8.35], [2.31, 4.6, 10.0], [-2.3, 4.63, 10.01], [-2.31, 6.92, 11.62], [-2.31, 2.31, 11.62], [0.0, 2.31, 13.25], [0.0, 6.92, 13.25], [-4.62, 4.62, 14.88], [0.0, 4.62, 14.88], [2.31, 4.62, 16.51], [-2.31, 4.62, 16.51], [2.31, 2.31, 18.15], [-2.31, 2.31, 18.15], [-0.0, 2.31, 19.78], [0.0, 6.92, 19.78], [-4.62, 4.62, 21.41], [0.0, 4.62, 21.41], [2.26, 4.38, 23.05], [-2.19, 5.19, 23.09], [1.86, 3.75, 25.87], [1.9, 7.11, 23.62], [-1.42, 2.02, 26.15], [0.23, 7.78, 26.04], [-1.03, 5.0, 25.88], [-1.65, 2.11, 38.15], [-2.58, 3.95, 36.83], [-1.66, 2.11, 35.27], [-2.58, 3.95, 33.79], [-1.65, 2.11, 32.29], [-2.58, 3.96, 30.78], [-1.67, 2.11, 29.29], [-2.59, 3.93, 27.78], [1.11, 1.19, 38.15], [0.19, 3.03, 36.83], [1.11, 1.18, 35.27], [0.19, 3.03, 33.79], [1.11, 1.18, 32.29], [0.19, 3.03, 30.78], [1.1, 1.19, 29.26], [0.2, 3.08, 27.81], [2.04, 3.96, 38.15], [1.11, 5.8, 36.83], [2.04, 3.95, 35.27], [1.11, 5.8, 33.79], [2.04, 3.95, 32.29], [1.12, 5.8, 30.78], [2.06, 3.97, 29.3], [1.11, 5.8, 27.65], [0.19, 7.65, 38.15], [3.88, 4.87, 36.83], [0.19, 7.64, 35.27], [3.88, 4.88, 33.79], [0.19, 7.64, 32.29], [3.89, 4.88, 30.79], [0.2, 7.6, 29.31], [3.89, 4.84, 27.79], [-0.73, 4.88, 38.15], [-1.66, 6.72, 36.83], [-0.73, 4.87, 35.27], [-1.66, 6.72, 33.79], [-0.73, 4.87, 32.29], [-1.66, 6.72, 30.79], [-0.73, 4.9, 29.28], [-1.66, 6.74, 27.77]], "relaxed_positions_A": [[-2.29, 6.9, 6.68], [-0.36, 2.31, 6.65], [0.4, 6.92, 6.65], [-4.61, 4.61, 8.35], [0.0, 4.61, 8.35], [2.31, 4.6, 10.0], [-2.3, 4.63, 10.01], [-2.31, 6.92, 11.62], [-2.31, 2.31, 11.62], [0.0, 2.31, 13.25], [0.0, 6.92, 13.25], [-4.62, 4.62, 14.88], [0.0, 4.62, 14.88], [2.31, 4.62, 16.51], [-2.31, 4.62, 16.51], [2.31, 2.31, 18.15], [-2.31, 2.31, 18.15], [0.0, 2.31, 19.78], [0.0, 6.92, 19.78], [-4.62, 4.62, 21.41], [0.0, 4.62, 21.41], [2.27, 4.3, 23.04], [-2.22, 5.17, 23.09], [1.85, 3.76, 25.87], [1.93, 7.06, 23.61], [-1.41, 2.02, 26.19], [0.23, 7.77, 26.04], [-1.04, 5.01, 25.92], [-1.65, 2.11, 38.19], [-2.57, 3.96, 36.87], [-1.65, 2.11, 35.32], [-2.57, 3.96, 33.84], [-1.65, 2.11, 32.32], [-2.57, 3.95, 30.81], [-1.67, 2.11, 29.3], [-2.6, 3.94, 27.79], [1.12, 1.19, 38.19], [0.2, 3.03, 36.87], [1.12, 1.19, 35.32], [0.2, 3.03, 33.84], [1.12, 1.19, 32.33], [0.19, 3.04, 30.81], [1.11, 1.19, 29.29], [0.23, 3.06, 27.85], [2.04, 3.96, 38.19], [1.12, 5.8, 36.87], [2.04, 3.96, 35.32], [1.12, 5.8, 33.84], [2.05, 3.95, 32.33], [1.12, 5.8, 30.82], [2.08, 3.99, 29.33], [1.11, 5.79, 27.67], [0.2, 7.65, 38.19], [3.89, 4.88, 36.87], [0.2, 7.65, 35.32], [3.89, 4.88, 33.84], [0.19, 7.65, 32.32], [3.9, 4.88, 30.82], [0.2, 7.58, 29.32], [3.92, 4.83, 27.82], [-0.73, 4.88, 38.19], [-1.65, 6.72, 36.87], [-0.73, 4.88, 35.32], [-1.65, 6.73, 33.84], [-0.73, 4.88, 32.32], [-1.66, 6.72, 30.82], [-0.73, 4.9, 29.29], [-1.69, 6.78, 27.78]], "largest_force_eV_per_A": 0.047}, "notes_on_the_results": {"warnings": ["InSb's bare levels, and so the dipole, are those of its partly filled plane, and may be far from a real surface's. So may the line-up, where the crystals hardly bond.", "r²SCAN inverts InSb's bands, at least with spin–orbit coupling, so its shifts are those of its p and s levels at Γ, which were told apart once beforehand. Its edges are less sure for that.", "The Fermi level has reached r²SCAN's own conduction band, whose carriers hold it back, so the barriers are less sure. The edges are read just behind the relaxed atoms.", "A negative barrier's size isn't reliable, since the edges were corrected after the charge had settled, and the k-mesh misses the band's extremum. It means that there is little or no barrier, and that the other is about the gap.", "The joined cell has rearranged, moving an atom of In in InSb by 2.3 Å, and another search could end elsewhere.", "Alone, the slab of InSb has rearranged, moving an atom of In by 1.4 Å. Its bare levels are that slab's, and the work is measured against it."]}, "run_times": ["structure search with the learned potential PET-MAD and D3 (68 atoms): 129 s on 16 vCPUs (AMD EPYC).", "r²SCAN+rVV10 potentials and edges of a bulk crystal in our DFT code (2 atoms): 5 s on 16 vCPUs (AMD EPYC).", "HSE06 band edges of a bulk crystal in our DFT code (2 atoms): 6 s on 16 vCPUs (AMD EPYC).", "r²SCAN+rVV10 relaxation of a slab in our DFT code, 6 runs (28 to 68 atoms): 51 to 281 s each on 16 vCPUs (AMD EPYC).", "r²SCAN+rVV10 single point of a slab in our DFT code, 5 runs (28 to 68 atoms): 32 to 232 s each on 16 vCPUs (AMD EPYC)."]}